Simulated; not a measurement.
{"material": "Fm-3m ZrO₂(111) on R-3m RbLaS₂(0001)", "family": "junctions of semiconductors and insulators", "design": {"substrate": "RbLaS2", "film": "ZrO2 Fm-3m", "fit": 1}, "method": "One abrupt interface between two stoichiometric slabs in vacuum, at 0 K, with the film strained to the substrate. Indices are on the axes of each space group's standard setting. Each crystal was relaxed beforehand in r²SCAN+rVV10 in VASP. The learned potential PET-MAD ranked its faces and endings, and with D3 chose the arrangement, and but for magnetic metals and some other magnets set the film's thinning and inner displacements and each slab's far face, which DFT holds as they are. r²SCAN+rVV10 in our DFT code (PAW, 480 eV, dipole correction) relaxed up to 6 Å on each side of the interface, and the same atoms of each slab alone, for up to three pairs of endings. The values are those of the pair with the highest work of separation less the cost of its two cuts, which is the potential's less what the bare slabs gain in DFT. Band edges are those of the unstrained bulk crystals in HSE06, plus any spin–orbit shift from r²SCAN in VASP, lined up by the atoms' potentials in each slab's middle, and followed to the interface along any field there.", "check_against_measurements": {"summary": "The valence offsets were compared with published measurements on 103 pairs, whatever face was measured, and the conduction offsets on 40, many of them derived from measured gaps. They were 0.91 and 0.93 eV off (root mean square). Half of the valence offsets were within 0.38 eV, but 19 missed by over 1 eV, and the worst by 3.9 eV. Sorted afterwards, those with a face that is said to be made neutral by a partly filled plane, or with a warning of a field, did no better than predicting no change, and those with a gap of over 6 eV were about 1.2 eV off. The work and the dipole are unchecked. About a fifth of the library was added after this comparison: most of its magnets, ordered alloys and semimetals, every crystal of over 24 atoms, and those with Pr, Nd or a noble gas.", "properties": {"valence offset": {"bar": "missed, with a mean error in a change of 0.92 eV, against a bar of 0.35 and 1.76 for predicting no change", "least_change_taken_as_resolved": "0.95 eV"}, "conduction offset": {"bar": "missed, with a mean error in a change of 0.70 eV, against a bar of 0.35 and 1.42 for predicting no change", "least_change_taken_as_resolved": "0.95 eV"}}}, "known_limit": "Our DFT code often warns that a k-mesh, which is shifted off Γ, lacks the crystal's symmetry. For 107 bulk crystals with that warning, the HSE06 gaps were within 0.1 eV of VASP's. Its effect on the slabs is untested.", "warnings": ["Nothing tests how far the two crystals would react in time, or whether this interface could be grown. Other faces, endings or oxygen contents can give very different values."], "caution": "Some of these results are doubtful; see the notes after them.", "substrate": {"formula": "RbLaS2", "space_group": "R-3m", "lattice_lengths_A": [4.295, 4.295, 22.82], "face": "(0001)", "cells_in_the_ending": 2, "outer_planes_before_relaxing": "Rb, S₂ at 2.3 Å", "on_the_relaxed_bare_face": "each element's outermost atom lies at a depth of 0.0 Å for Rb, 1.9 Å for S and 3.4 Å for La", "hse06_gap_eV": 3.43, "r2scan_rvv10_gap_without_spin_orbit_coupling_eV": 2.92, "spin_orbit_coupling_included": true, "bare_ionisation_energy_eV": 2.78, "bare_electron_affinity_eV": -0.64}, "film": {"formula": "ZrO2", "space_group": "Fm-3m", "lattice_lengths_A": [5.081, 5.081, 5.081], "face": "(111)", "cells_in_the_ending": 1, "outer_planes_before_relaxing": "O, Zr at 0.7 Å, O at 1.5 Å, O at 2.9 Å", "on_the_relaxed_bare_face": "each element's outermost atom lies at a depth of 0.0 Å for O and 0.9 Å for Zr", "note": "The lattice lengths are the unstrained crystal's, and the bare levels the strained film's.", "hse06_gap_eV": 5.0, "r2scan_rvv10_gap_without_spin_orbit_coupling_eV": 3.89, "spin_orbit_coupling_included": true, "bare_ionisation_energy_eV": 7.68, "bare_electron_affinity_eV": 2.68}, "fit": "8 cells of ZrO₂(111) on 6 of RbLaS₂(0001), with [10-1] along [1-100], in 95.9 Å² and 240 atoms; the film is strained by +3.5% and +3.5% in the plane and −3.4% along its normal", "values": {"valence_offset_eV": -4.28, "conduction_offset_eV": -2.71, "work_of_separation_J_per_m2": 0.21, "shortest_distance_across_A": 3.06, "interface_dipole_eV": 0.61, "alignment": "staggered (type II), with the lower conduction edge in ZrO₂ and the higher valence edge in RbLaS₂"}, "standard_errors": {"valence_offset_eV": 0.2, "conduction_offset_eV": 0.2, "interface_dipole_eV": 0.2}, "definitions": {"valence_offset_eV": "The film's valence edge less the substrate's.", "conduction_offset_eV": "The film's conduction edge less the substrate's.", "work_of_separation_J_per_m2": "The energy to part the interface into two relaxed slabs, with the film still strained.", "shortest_distance_across_A": "The shortest distance between an atom of the substrate and one of the film.", "interface_dipole_eV": "How far joining raises the film's levels against the substrate's, from where a common vacuum level puts them.", "standard_errors": "Rough allowances for tied endings, a field in a slab, charge in r²SCAN's bands or a semimetal's gap on the k-mesh. They aren't statistical, and leave out the method's own error."}, "search": ["the learned potential PET-MAD, with D3's dispersion, relaxed 32 placings, and has a work of separation of 0.52 J/m² for this one", "RbLaS₂(0001) is made neutral by a partly filled outer plane, and ends, before relaxing and in 2 cells of its face, in Rb, S₂ at 2.3 Å", "ZrO₂ ends, before relaxing and in one cell of its face, in O, Zr at 0.7 Å, O at 1.5 Å, O at 2.9 Å"], "other_endings": [], "bonding": "shortest distance across 3.06 Å (O–Rb, the film's atom first); contacts within 1.17 times their covalent radii and 0.7 Å of both atoms' shortest: O–Rb 5.2 per nm² at 3.06–3.19 Å, Zr–Rb 1.0 per nm² at 3.83 Å", "structure": {"cell_A": [[-6.443, -3.72, 0.0], [6.443, -11.159, 0.0], [0.0, 0.0, 57.6]], "symbols": "Rb S S La La S S Rb Rb S S La La S S Rb Rb S S La La S S Rb Rb S S La La S S Rb Rb S S La La S S Rb Rb S S La La S S Rb Rb S S La La S S Rb Rb S S La La S S Rb Rb S S La La S S Rb O Zr O O Zr O O Zr O O Zr O O Zr O O Zr O O Zr O O Zr O O Zr O O Zr O O Zr O O Zr O O Zr O O Zr O O Zr O O Zr O O Zr O O Zr O O Zr O O Zr O O Zr O O Zr O O Zr O O Zr O O Zr O O Zr O O Zr O O Zr O O Zr O O Zr O O Zr O O Zr O O Zr O O Zr O O Zr O O Zr O O Zr O O Zr O O Zr O O Zr O O Zr O O Zr O O Zr O O Zr O O Zr O O Zr O O Zr O O Zr O O Zr O O Zr O O Zr O O Zr O O Zr O O Zr O O Zr O O Zr O", "substrate_atoms": 72, "positions_from_the_learned_potential_A": [[-0.04, -7.46, 7.11], [-2.13, -8.67, 9.13], [2.11, -8.7, 9.06], [2.16, -6.19, 10.57], [-0.02, -9.93, 10.66], [0.02, -7.42, 12.15], [2.12, -3.73, 12.14], [2.15, -8.68, 14.38], [-2.15, -8.68, 14.38], [-0.0, -9.92, 16.66], [2.15, -6.2, 16.66], [-4.3, -7.44, 18.18], [-0.0, -7.44, 18.18], [0.0, -4.96, 19.71], [-2.15, -8.68, 19.71], [2.15, -6.2, 21.99], [-0.0, -9.92, 21.99], [-0.03, -7.45, 24.14], [-4.27, -7.42, 24.17], [-2.17, -8.69, 25.78], [2.16, -8.67, 25.65], [2.11, -6.23, 27.13], [-2.11, -6.18, 27.22], [0.06, -7.5, 29.3], [-2.18, -3.74, 7.11], [-4.28, -4.95, 9.13], [-0.04, -4.98, 9.06], [0.01, -2.47, 10.57], [-2.17, -6.21, 10.66], [-2.13, -3.7, 12.15], [6.41, -11.17, 12.14], [-0.0, -4.96, 14.38], [-4.3, -4.96, 14.38], [-2.15, -6.2, 16.66], [-0.0, -2.48, 16.66], [-6.44, -3.72, 18.18], [-2.15, -3.72, 18.18], [-2.15, -1.24, 19.71], [-4.3, -4.96, 19.71], [-0.0, -2.48, 21.99], [-2.15, -6.2, 21.99], [-2.17, -3.74, 24.14], [-6.41, -3.71, 24.15], [-4.32, -4.97, 25.78], [0.01, -4.95, 25.68], [-0.05, -2.49, 27.13], [2.18, -13.59, 27.19], [-2.19, -3.64, 29.33], [2.11, -11.18, 7.11], [0.02, -12.39, 9.13], [4.26, -12.42, 9.06], [4.31, -9.91, 10.57], [2.12, -13.65, 10.66], [2.17, -11.14, 12.15], [4.27, -7.45, 12.14], [-2.15, -1.24, 14.38], [-0.0, -12.4, 14.38], [-4.3, -2.48, 16.66], [4.3, -9.92, 16.66], [-2.15, -11.16, 18.18], [2.15, -11.16, 18.18], [2.15, -8.68, 19.71], [0.0, -12.4, 19.71], [4.3, -9.92, 21.99], [-4.3, -2.48, 21.99], [2.12, -11.17, 24.12], [-2.13, -11.14, 24.15], [-0.01, -12.4, 25.76], [-2.13, -1.23, 25.64], [4.28, -9.93, 27.09], [0.05, -9.91, 27.21], [2.38, -11.06, 29.32], [0.19, -12.54, 50.49], [-5.18, -3.25, 49.77], [5.56, -10.68, 49.08], [-5.17, -3.24, 47.68], [5.55, -10.68, 46.99], [0.19, -12.54, 46.31], [5.56, -10.68, 44.84], [0.19, -12.54, 44.16], [-5.18, -3.24, 43.47], [0.19, -12.54, 42.0], [-5.18, -3.24, 41.32], [5.56, -10.68, 40.64], [-5.18, -3.24, 39.17], [5.56, -10.68, 38.49], [0.19, -12.54, 37.81], [5.6, -10.73, 36.36], [0.32, -12.59, 35.64], [-5.15, -3.14, 34.9], [0.4, -12.45, 33.28], [-4.69, -3.18, 32.78], [5.35, -10.68, 32.05], [0.19, -8.82, 50.49], [1.26, -10.69, 49.77], [-0.88, -10.68, 49.08], [1.27, -10.68, 47.68], [-0.89, -10.68, 46.99], [0.19, -8.82, 46.31], [-0.88, -10.68, 44.84], [0.19, -8.82, 44.16], [1.27, -10.68, 43.47], [0.19, -8.82, 42.0], [1.27, -10.68, 41.32], [-0.88, -10.68, 40.64], [1.27, -10.68, 39.17], [-0.88, -10.68, 38.49], [0.19, -8.82, 37.81], [-0.98, -10.51, 36.3], [0.28, -8.83, 35.77], [1.2, -10.72, 35.05], [0.12, -8.75, 33.69], [1.11, -10.36, 32.93], [-1.02, -10.56, 32.13], [3.42, -10.68, 50.49], [-1.96, -1.39, 49.77], [2.34, -12.54, 49.08], [-1.95, -1.38, 47.68], [2.33, -12.54, 46.99], [3.41, -10.68, 46.31], [2.34, -12.54, 44.84], [3.41, -10.68, 44.16], [-1.96, -1.38, 43.47], [3.41, -10.68, 42.0], [-1.95, -1.38, 41.32], [2.34, -12.54, 40.64], [-1.96, -1.38, 39.17], [2.34, -12.54, 38.49], [3.41, -10.68, 37.81], [2.49, -12.55, 36.28], [3.45, -10.68, 35.6], [-1.83, -1.07, 34.66], [3.13, -10.23, 33.48], [-1.72, -1.39, 32.66], [2.8, -12.77, 31.88], [3.42, -6.96, 50.49], [4.48, -8.83, 49.77], [2.34, -8.82, 49.08], [4.49, -8.82, 47.68], [2.33, -8.82, 46.99], [3.41, -6.96, 46.31], [2.34, -8.82, 44.84], [3.41, -6.96, 44.16], [4.49, -8.82, 43.47], [3.41, -6.96, 42.0], [4.49, -8.82, 41.32], [2.34, -8.82, 40.64], [4.49, -8.82, 39.17], [2.34, -8.82, 38.49], [3.41, -6.96, 37.81], [2.38, -8.79, 36.25], [3.41, -6.88, 35.69], [4.77, -8.87, 34.94], [3.26, -7.33, 33.51], [4.75, -8.85, 32.92], [1.62, -8.71, 31.7], [-3.03, -6.96, 50.49], [-1.96, -8.83, 49.77], [2.34, -5.1, 49.08], [-1.95, -8.82, 47.68], [2.33, -5.1, 46.99], [-3.03, -6.96, 46.31], [2.34, -5.1, 44.84], [-3.03, -6.96, 44.16], [-1.96, -8.82, 43.47], [-3.03, -6.96, 42.0], [-1.95, -8.82, 41.32], [2.34, -5.1, 40.64], [-1.96, -8.82, 39.17], [2.34, -5.1, 38.49], [-3.03, -6.96, 37.81], [2.4, -5.13, 36.39], [-3.08, -7.03, 35.67], [-2.27, -8.8, 34.71], [-3.33, -6.69, 33.52], [-2.08, -8.82, 32.72], [2.34, -5.17, 32.15], [-3.03, -3.24, 50.49], [-1.96, -5.11, 49.77], [-4.1, -5.1, 49.08], [-1.95, -5.1, 47.68], [-4.11, -5.1, 46.99], [-3.03, -3.24, 46.31], [-4.1, -5.1, 44.84], [-3.03, -3.24, 44.16], [-1.96, -5.1, 43.47], [-3.03, -3.24, 42.0], [-1.95, -5.1, 41.32], [-4.1, -5.1, 40.64], [-1.96, -5.1, 39.17], [-4.1, -5.1, 38.49], [-3.03, -3.24, 37.81], [-4.15, -5.11, 36.25], [-3.07, -3.35, 35.74], [-1.91, -5.21, 35.05], [-2.84, -3.29, 33.68], [-2.07, -5.24, 32.87], [-3.7, -4.64, 31.74], [0.19, -5.1, 50.49], [1.26, -6.97, 49.77], [-0.88, -6.96, 49.08], [1.27, -6.96, 47.68], [-0.89, -6.96, 46.99], [0.19, -5.1, 46.31], [-0.88, -6.96, 44.84], [0.19, -5.1, 44.16], [1.27, -6.96, 43.47], [0.19, -5.1, 42.0], [1.27, -6.96, 41.32], [-0.88, -6.96, 40.64], [1.27, -6.96, 39.17], [-0.88, -6.96, 38.49], [0.19, -5.1, 37.81], [-0.95, -7.12, 36.32], [0.12, -5.19, 35.67], [1.23, -6.85, 35.0], [0.06, -5.19, 33.4], [1.32, -7.04, 32.88], [-1.22, -7.08, 32.01], [0.19, -1.38, 50.49], [1.26, -3.25, 49.77], [-0.88, -3.24, 49.08], [1.27, -3.24, 47.68], [-0.89, -3.24, 46.99], [0.19, -1.38, 46.31], [-0.88, -3.24, 44.84], [0.19, -1.38, 44.16], [1.27, -3.24, 43.47], [0.19, -1.38, 42.0], [1.27, -3.24, 41.32], [-0.88, -3.24, 40.64], [1.27, -3.24, 39.17], [-0.88, -3.24, 38.49], [0.19, -1.38, 37.81], [-1.0, -3.1, 36.27], [0.13, -1.34, 35.62], [1.13, -3.45, 35.01], [0.52, -1.43, 33.46], [1.08, -3.43, 32.95], [-0.76, -3.12, 31.95]], "relaxed_positions_A": [[-0.04, -7.46, 7.11], [-2.13, -8.67, 9.13], [2.11, -8.7, 9.06], [2.16, -6.19, 10.57], [-0.02, -9.93, 10.66], [0.02, -7.42, 12.15], [2.12, -3.73, 12.14], [2.15, -8.68, 14.38], [-2.15, -8.68, 14.38], [0.0, -9.92, 16.66], [2.15, -6.2, 16.66], [-4.3, -7.44, 18.18], [0.0, -7.44, 18.18], [0.0, -4.96, 19.71], [-2.15, -8.68, 19.71], [2.15, -6.2, 21.99], [0.0, -9.92, 21.99], [-0.03, -7.45, 24.25], [-4.28, -7.42, 24.28], [-2.17, -8.69, 25.83], [2.16, -8.67, 25.73], [2.13, -6.22, 27.28], [-2.12, -6.19, 27.35], [0.07, -7.48, 29.26], [-2.18, -3.74, 7.11], [-4.28, -4.95, 9.13], [-0.04, -4.98, 9.06], [0.01, -2.47, 10.57], [-2.17, -6.21, 10.66], [-2.13, -3.7, 12.15], [6.41, -11.17, 12.14], [0.0, -4.96, 14.38], [-4.3, -4.96, 14.38], [-2.15, -6.2, 16.66], [0.0, -2.48, 16.66], [-6.44, -3.72, 18.18], [-2.15, -3.72, 18.18], [-2.15, -1.24, 19.71], [-4.3, -4.96, 19.71], [0.0, -2.48, 21.99], [-2.15, -6.2, 21.99], [-2.18, -3.74, 24.26], [-6.42, -3.71, 24.27], [-4.32, -4.97, 25.85], [0.01, -4.95, 25.77], [-0.04, -2.49, 27.29], [2.16, -13.6, 27.34], [-2.2, -3.7, 29.28], [2.11, -11.18, 7.11], [0.02, -12.39, 9.13], [4.26, -12.42, 9.06], [4.31, -9.91, 10.57], [2.12, -13.65, 10.66], [2.17, -11.14, 12.15], [4.27, -7.45, 12.14], [-2.15, -1.24, 14.38], [0.0, -12.4, 14.38], [-4.3, -2.48, 16.66], [4.3, -9.92, 16.66], [-2.15, -11.16, 18.18], [2.15, -11.16, 18.18], [2.15, -8.68, 19.71], [0.0, -12.4, 19.71], [4.3, -9.92, 21.99], [-4.3, -2.48, 21.99], [2.13, -11.17, 24.24], [-2.13, -11.14, 24.25], [-0.02, -12.41, 25.82], [-2.13, -1.23, 25.75], [4.27, -9.93, 27.27], [0.03, -9.92, 27.32], [2.22, -11.09, 29.28], [0.2, -12.54, 50.45], [-5.17, -3.25, 49.74], [5.57, -10.68, 49.05], [-5.17, -3.25, 47.65], [5.56, -10.68, 46.96], [0.2, -12.55, 46.28], [5.57, -10.68, 44.8], [0.2, -12.54, 44.12], [-5.17, -3.24, 43.44], [0.2, -12.54, 41.97], [-5.17, -3.24, 41.29], [5.57, -10.68, 40.61], [-5.17, -3.24, 39.13], [5.57, -10.68, 38.45], [0.2, -12.54, 37.77], [5.6, -10.74, 36.34], [0.32, -12.56, 35.57], [-5.18, -3.14, 34.87], [0.38, -12.4, 33.33], [-4.78, -3.2, 32.71], [5.52, -10.69, 32.18], [0.2, -8.82, 50.45], [1.27, -10.69, 49.74], [-0.87, -10.68, 49.05], [1.28, -10.69, 47.65], [-0.88, -10.68, 46.96], [0.2, -8.83, 46.28], [-0.87, -10.68, 44.8], [0.2, -8.82, 44.12], [1.27, -10.68, 43.44], [0.2, -8.82, 41.97], [1.27, -10.68, 41.29], [-0.88, -10.68, 40.61], [1.27, -10.68, 39.13], [-0.87, -10.68, 38.45], [0.2, -8.82, 37.77], [-0.96, -10.52, 36.28], [0.28, -8.82, 35.72], [1.25, -10.7, 35.04], [0.16, -8.75, 33.68], [1.14, -10.36, 32.88], [-1.01, -10.54, 32.17], [3.42, -10.68, 50.45], [-1.95, -1.39, 49.74], [2.35, -12.54, 49.05], [-1.95, -1.39, 47.65], [2.34, -12.54, 46.96], [3.42, -10.69, 46.28], [2.35, -12.54, 44.8], [3.42, -10.68, 44.12], [-1.95, -1.38, 43.44], [3.42, -10.68, 41.97], [-1.95, -1.38, 41.29], [2.35, -12.54, 40.61], [-1.95, -1.38, 39.13], [2.35, -12.54, 38.45], [3.42, -10.68, 37.77], [2.49, -12.56, 36.27], [3.47, -10.67, 35.54], [-1.86, -1.13, 34.67], [3.18, -10.26, 33.45], [-1.76, -1.38, 32.64], [2.75, -12.74, 31.96], [3.42, -6.96, 50.45], [4.49, -8.83, 49.74], [2.35, -8.82, 49.05], [4.5, -8.83, 47.65], [2.34, -8.82, 46.96], [3.42, -6.97, 46.28], [2.35, -8.82, 44.8], [3.42, -6.96, 44.12], [4.49, -8.82, 43.44], [3.42, -6.96, 41.97], [4.5, -8.82, 41.29], [2.35, -8.82, 40.61], [4.49, -8.82, 39.13], [2.35, -8.82, 38.45], [3.42, -6.96, 37.77], [2.38, -8.78, 36.24], [3.4, -6.89, 35.62], [4.75, -8.88, 34.93], [3.24, -7.36, 33.51], [4.77, -8.83, 32.88], [1.64, -8.72, 31.71], [-3.02, -6.96, 50.45], [-1.95, -8.83, 49.74], [2.35, -5.1, 49.05], [-1.95, -8.83, 47.65], [2.34, -5.1, 46.96], [-3.02, -6.97, 46.28], [2.35, -5.1, 44.8], [-3.02, -6.96, 44.12], [-1.95, -8.82, 43.44], [-3.02, -6.96, 41.97], [-1.95, -8.82, 41.29], [2.35, -5.1, 40.61], [-1.95, -8.82, 39.13], [2.35, -5.1, 38.45], [-3.02, -6.96, 37.77], [2.42, -5.13, 36.37], [-3.08, -7.02, 35.6], [-2.23, -8.8, 34.67], [-3.31, -6.69, 33.48], [-2.06, -8.79, 32.67], [2.34, -5.18, 32.19], [-3.02, -3.24, 50.45], [-1.95, -5.11, 49.74], [-4.1, -5.1, 49.05], [-1.95, -5.11, 47.65], [-4.11, -5.1, 46.96], [-3.02, -3.25, 46.28], [-4.1, -5.1, 44.8], [-3.02, -3.24, 44.12], [-1.95, -5.1, 43.44], [-3.02, -3.24, 41.97], [-1.95, -5.1, 41.29], [-4.1, -5.1, 40.61], [-1.95, -5.1, 39.13], [-4.1, -5.1, 38.45], [-3.02, -3.24, 37.77], [-4.15, -5.09, 36.24], [-3.06, -3.32, 35.68], [-1.91, -5.22, 35.02], [-2.9, -3.32, 33.66], [-2.08, -5.18, 32.83], [-3.75, -4.64, 31.75], [0.2, -5.1, 50.45], [1.27, -6.97, 49.74], [-0.87, -6.96, 49.05], [1.28, -6.97, 47.65], [-0.88, -6.96, 46.96], [0.2, -5.11, 46.28], [-0.87, -6.96, 44.8], [0.2, -5.1, 44.12], [1.27, -6.96, 43.44], [0.2, -5.1, 41.97], [1.27, -6.96, 41.29], [-0.88, -6.96, 40.61], [1.27, -6.96, 39.13], [-0.87, -6.96, 38.45], [0.2, -5.1, 37.77], [-0.94, -7.12, 36.31], [0.12, -5.17, 35.61], [1.23, -6.84, 34.97], [0.06, -5.15, 33.4], [1.3, -7.04, 32.82], [-1.13, -7.06, 32.07], [0.2, -1.38, 50.45], [1.27, -3.25, 49.74], [-0.87, -3.24, 49.05], [1.28, -3.25, 47.65], [-0.88, -3.24, 46.96], [0.2, -1.39, 46.28], [-0.87, -3.24, 44.8], [0.2, -1.38, 44.12], [1.27, -3.24, 43.44], [0.2, -1.38, 41.97], [1.27, -3.24, 41.29], [-0.88, -3.24, 40.61], [1.27, -3.24, 39.13], [-0.87, -3.24, 38.45], [0.2, -1.38, 37.77], [-0.98, -3.12, 36.26], [0.15, -1.33, 35.57], [1.18, -3.45, 34.99], [0.54, -1.46, 33.48], [1.09, -3.43, 32.9], [-0.81, -3.13, 32.01]], "largest_force_eV_per_A": 0.035}, "notes_on_the_results": {"warnings": ["RbLaS₂'s bare levels, and so the dipole, are those of its partly filled plane, and may be far from a real surface's. So may the line-up, where the crystals hardly bond.", "In r²SCAN's narrower gaps the two crystals' bands overlap, so charge that passes between them may make the offsets too small."]}, "run_times": ["structure search with the learned potential PET-MAD and D3 (240 atoms): 1,004 s on 16 vCPUs (AMD EPYC).", "r²SCAN+rVV10 potentials and edges of a bulk crystal in our DFT code, 2 runs (3 to 4 atoms): 3 to 6 s each on 16 vCPUs (AMD EPYC).", "HSE06 band edges of a bulk crystal in our DFT code, 2 runs (3 to 4 atoms): 7 to 11 s each on 16 vCPUs (AMD EPYC, Intel Xeon).", "r²SCAN+rVV10 relaxation of a slab in our DFT code, 3 runs (72 to 240 atoms): 51 to 1,066 s each on 16 vCPUs (AMD EPYC).", "r²SCAN+rVV10 single point of a slab in our DFT code, 3 runs (72 to 240 atoms): 61 to 454 s each on 16 vCPUs (AMD EPYC)."]}